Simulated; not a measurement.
{"series": "Adsorption of the compounds MH4 on hydroxylated monoclinic ZrO₂(-111), with 4.5 bridging OH per nm²", "what_changes": "the central atom M", "about": "These values are gathered from the members' own records, and the series may have further members that aren't given here. A pair of members is compared in the methods that have both. The methods disagree on it if two put it in opposite orders, each by more than any stated margin, and it's otherwise too close to tell if one is within that margin. Signs are counted likewise. A percentage is null where the mean size is within the margin. Agreement between methods doesn't show that they're right.", "quantities": [{"quantity": "adsorption energy, in eV", "methods_and_checks": ["Plane-wave PAW DFT, with one adsorbate in a periodic slab's cell. A learned potential proposed the poses, r²SCAN+rVV10 relaxed the best, and the other functionals took its lowest structure, which they relaxed again on metals and left as it was elsewhere, so another form may be lower in them. Each value is for the lowest structure found in which the adsorbate stays whole, counted from the clean slab and the free adsorbate, and is negative for binding. A member that reacted in every start, or in effect in its lowest structure, is missing. Reactions weren't searched for and no barrier was calculated, so a member with no remark on a lower product may be only metastable too. Members can also differ in their cell, as each one's coverage shows, and unlike surfaces in their slab's thickness and in how fully they're ended."], "members": [{"member": "CH4", "note": "0.8 per nm²; C partly bonded to the surface's Zr at 3.19 Å; its class is unchecked against measurements", "r²SCAN+rVV10": -0.28, "rev-vdW-DF2": -0.21, "RPBE-D3": -0.24, "HSE06-D3": -0.31, "ωB97M-V": -0.3}, {"member": "SiH4", "note": "0.8 per nm²; H bonded to the surface's Zr at 2.04 Å, with 1 Zr–O bond of the slab opened; its class is unchecked against measurements", "r²SCAN+rVV10": -0.84, "rev-vdW-DF2": -0.53, "RPBE-D3": -0.41, "HSE06-D3": -1.15, "ωB97M-V": -0.77}, {"member": "GeH4", "note": "0.8 per nm²; H partly bonded to the surface's Zr at 2.48 Å; its class is unchecked against measurements", "r²SCAN+rVV10": -0.41, "rev-vdW-DF2": -0.33, "RPBE-D3": -0.38, "HSE06-D3": -0.51, "ωB97M-V": -0.45}], "agreement": {"margin": 0.05, "all methods": {"on_each_member's_sign": {"agree": 3, "disagree": 0}, "on_each_pair's_order": {"agree": 2, "disagree": 0, "too_close_to_tell": 1}}, "rev-vdW-DF2 against r²SCAN+rVV10": {"on_each_member's_sign": {"agree": 3, "disagree": 0}, "on_each_pair's_order": {"agree": 3, "disagree": 0}, "mean_difference": 0.153, "mean_absolute_difference_as_percent_of_the_mean_size": 30.1, "mean_absolute_difference_in_changes_between_members_as_percent_of_their_mean_size": 42.9}, "RPBE-D3 against r²SCAN+rVV10": {"on_each_member's_sign": {"agree": 3, "disagree": 0}, "on_each_pair's_order": {"agree": 2, "disagree": 0, "too_close_to_tell": 1}, "mean_difference": 0.167, "mean_absolute_difference_as_percent_of_the_mean_size": 32.7, "mean_absolute_difference_in_changes_between_members_as_percent_of_their_mean_size": 71.4}, "HSE06-D3 against r²SCAN+rVV10": {"on_each_member's_sign": {"agree": 3, "disagree": 0}, "on_each_pair's_order": {"agree": 3, "disagree": 0}, "mean_difference": -0.147, "mean_absolute_difference_as_percent_of_the_mean_size": 28.8, "mean_absolute_difference_in_changes_between_members_as_percent_of_their_mean_size": 50.0}, "ωB97M-V against r²SCAN+rVV10": {"on_each_member's_sign": {"agree": 3, "disagree": 0}, "on_each_pair's_order": {"agree": 3, "disagree": 0}, "mean_difference": 0.00333, "mean_absolute_difference_as_percent_of_the_mean_size": 8.5, "mean_absolute_difference_in_changes_between_members_as_percent_of_their_mean_size": 19.6}}}]}